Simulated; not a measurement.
{"formula": "K3Gd(BO3)2", "space_group": "Pnnm", "property": "refractive index and optical absorption", "method": {"name": "r²SCAN by independent particles, moved to HSE06's gap, without excitons, local fields, phonons or spin–orbit coupling", "program": "dft", "known_error": "We have no test on magnets, and in our tests on 54 other crystals with direct gaps over 1.2 eV, it missed the refractive index measured below the gap by 3% on average."}, "notes": ["In a magnet one shift for all transitions is crude, and those within an ion's own shell, which colour many such crystals, are missing. r²SCAN misplaces the f levels of Gd, so the transitions from or to them are unreliable.", "The remaining notes are on the crystal's structure and ground state.", "The gap in r²SCAN is typically 20 to 30% too narrow, by our tests.", "r²SCAN can choose the wrong magnetic order, or give one to a crystal that really has none."], "caution": "The crystal's structure or ground state is in some doubt; see the notes after the results.", "values": {"refractive_index_at_long_wavelengths": 1.64, "electronic_permittivity": 2.69, "refractive_index_at_589_nm": 1.66, "refractive_index_at_589_nm_by_polarisation": {"along a": 1.63, "along b": 1.67, "along c": 1.67}, "birefringence_at_long_wavelengths": 0.035, "birefringence_at_589_nm": 0.037, "abbe_number": 53, "onset_of_direct_absorption_at_1_per_μm_eV": 5.76, "onset_above_band_gap_eV": 0.95, "onset_of_direct_absorption_at_10_per_μm_eV": 6.85, "direct_absorption_at_589_nm_per_μm": 0, "efficiency_of_an_ideal_solar_cell_0.5_μm_thick_by_direct_absorption_percent": 0.0}, "structure": {"cell": {"a": 6.837, "b": 9.46, "c": 5.574}, "sites": [["K", "2a", 0, 0, 0], ["K", "4g", 0.229, 0.3319, 0], ["Gd", "2d", 0, 0.5, 0.5], ["B", "4g", 0.238, 0.6658, 0], ["O", "4g", 0.3038, 0.804, 0], ["O", "8h", 0.2038, 0.5967, 0.2147]], "relaxed_in": "r²SCAN", "starting_structure": "a guess, made by putting other elements into another crystal's structure, and relaxing or resizing it with learned potentials"}, "ground_state": {"method": "r²SCAN", "program": "dft", "energy_above_hull_meV_per_atom": 0, "magnetic_order": "ferromagnetic", "kind_of_order_is_decided_in_this_method": false}, "notes_on_the_results": {"notes": ["Every transition is moved up by 1.11 eV, which makes the least direct gap 4.81 eV, as in HSE06. That is also its band gap.", "The transition across r²SCAN's least direct gap, at Γ, is forbidden or nearly so: its Kane energy 2|p|²/m is under 0.01 eV. The first transition at that point whose mean Kane energy is 1 eV or more lies 0.89 eV higher.", "Direct absorption that is under 1 per μm, but can still matter in a thick piece, begins at the least direct gap of 4.81 eV.", "The polarisations' onsets lie close together: their spread, from where one reaches 1 per μm to where all do, is 0.06 eV.", "Up to 12 eV, the mean ε₂, smoothed by 0.1 eV, has peaks of 2.3 at 9.5 eV and 2.7 at 10.4 eV.", "The onsets share the error of HSE06's gap. In our tests on crystals other than halides to which it gave 4 to 6 eV, HSE06 missed 14 measured band gaps by 0.4 eV on average, nearly always too narrow, and 28 edges of absorption by as much, either way.", "The remaining notes are on the crystal's structure and ground state.", "The magnetic order is undecided, since the lowest states are too close to rank with confidence."]}, "run_times": {"this_property": ["HSE06 single point with band energies (24 atoms, 18 k-points, bands at 6 k-points, spin-polarised): 71 s on 16 vCPUs (Intel Xeon).", "r²SCAN single point with independent-particle optics (24 atoms, 120 k-points, 60-point k-mesh for the optics, 194 bands, k·p interpolation between the k-points, spin-polarised): 2.0 min on 16 vCPUs (Intel Xeon).", "r²SCAN single point with independent-particle optics (24 atoms, 120 k-points, 1 k-point for the optics, 67 empty bands, spin-polarised): 71 s on 16 vCPUs (Intel Xeon).", "Together these used 71 vCPU-minutes."]}}